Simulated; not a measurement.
{"series": "Core-level shifts of O in silicon", "what_changes": "its site, its partner and the charge", "about": "These values are gathered from the members' own records, and the series may have further members that aren't given here. A pair of members is compared in the methods that have both. The methods disagree on it if two put it in opposite orders, each by more than any stated margin, and it's otherwise too close to tell if one is within that margin. Signs are counted likewise. A percentage is null where the mean size is within the margin. Agreement between methods doesn't show that they're right.", "quantities": [{"quantity": "its O 1s shift, against the line of O_i(0) in the same crystal, in eV", "methods_and_checks": ["Each is a ΔSCF shift in VASP, with a whole core hole, on r²SCAN's structure in a cell of 216 sites, and is positive for a higher binding energy. A small v is a vacancy. This method missed its lab check: r²SCAN's shifts of hosts' atoms were a mean 56% off those measured for the same bonds at surfaces, at interfaces and in films, mostly too large at charged defects and too small at neutral ones, and its shifts of guests were 89% off. That of Si–H in silicon had the wrong sign, and no metal's line was checked. With one k-point, atoms that should be alike beside a deep defect in silicon can differ in their places and shifts, and the most shifted of them is the one given. "], "members": [{"member": "Al_Si–O_i(+1)", "note": "The O has 1 Al at 1.79 Å and 2 Si at 1.81 Å.", "r²SCAN": 1.6, "HSE06": 1.71, "PBEsol": 1.44}, {"member": "Al_Si–O_i(-1)", "note": "The O has 1 Si at 1.59 Å and 1 Al at 1.69 Å.", "r²SCAN": -1.39, "HSE06": -1.4, "PBEsol": -1.29}, {"member": "As_Si–O_i(+1)", "note": "The O has 2 Si at 1.60 to 1.63 Å.", "r²SCAN": 0.5, "HSE06": 0.51, "PBEsol": 0.47}, {"member": "Au_Si–O_i(+1)", "note": "The O has 2 Si at 1.63 to 1.64 Å.", "r²SCAN": 0.4, "HSE06": 0.46, "PBEsol": 0.36}, {"member": "Au_Si–O_i(-1)", "note": "The O has 2 Si at 1.62 to 1.63 Å.", "r²SCAN": -0.2, "HSE06": -0.17, "PBEsol": -0.2}, {"member": "B_Si–O_i(-1)", "note": "The O has 2 Si at 1.61 to 1.62 Å.", "r²SCAN": -0.39, "HSE06": -0.4, "PBEsol": -0.36}, {"member": "C_Si–O_i(0)", "note": "The O has 2 Si at 1.61 to 1.63 Å.", "r²SCAN": 0.16, "HSE06": 0.17, "PBEsol": 0.16}, {"member": "C_i–O_i(0)", "note": "The O has 3 Si at 1.75 to 1.86 Å.", "r²SCAN": 1.47, "HSE06": 1.51, "PBEsol": 1.4}, {"member": "F_i–O_i(+1)", "note": "The O has 2 Si at 1.61 to 1.66 Å.", "r²SCAN": 0.85, "HSE06": 0.89, "PBEsol": 0.76}, {"member": "F_i–O_i(-1)", "note": "The O has 2 Si at 1.65 Å.", "r²SCAN": -0.57, "HSE06": -0.56, "PBEsol": -0.5}, {"member": "Ge_Si–O_i(0)", "note": "The O has 2 Si at 1.61 Å.", "r²SCAN": 0.02, "HSE06": 0.02, "PBEsol": 0.02}, {"member": "H_i–O_i(+1)", "note": "The O has 2 Si at 1.61 to 1.66 Å.", "r²SCAN": 0.78, "HSE06": 0.82, "PBEsol": 0.7}, {"member": "H_i–O_i(-1)", "note": "The O has 2 Si at 1.60 to 1.68 Å.", "r²SCAN": -0.99, "HSE06": -1.01, "PBEsol": -0.9}, {"member": "In_Si–O_i(+1)", "note": "The O has 2 Si at 1.64 to 1.68 Å. With the hole the lowest empty level lies only 0.19 eV in r²SCAN and 0.15 eV in PBEsol above the highest filled one, at this k-point, and the far atoms feel only part of the charge that they do of a hole in the perfect crystal (65% in r²SCAN and 65% in PBEsol). So some charge may have fallen towards that hole, or another final state may lie close by, and this shift is less sure.", "r²SCAN": 0.75, "HSE06": 0.91, "PBEsol": 0.66}, {"member": "Li_i–O_i(+1)", "note": "The O has 2 Si at 1.65 Å and 1 Li at 1.87 Å.", "r²SCAN": 0.83, "HSE06": 0.86, "PBEsol": 0.79}, {"member": "N_Si–O_i(+1)", "note": "The O has 2 Si at 1.61 to 1.65 Å.", "r²SCAN": 0.67, "HSE06": 0.69, "PBEsol": 0.63}, {"member": "N_Si–O_i(-1)", "note": "The O has 2 Si at 1.62 to 1.64 Å.", "r²SCAN": 0.0, "HSE06": 0.0, "PBEsol": 0.0}, {"member": "N_i–O_i(+1)", "note": "The O has 3 Si at 1.77 to 1.83 Å.", "r²SCAN": 2.09, "HSE06": 2.16, "PBEsol": 1.95}, {"member": "N_i–O_i(-1)", "note": "The O has 2 Si at 1.64 to 1.65 Å.", "r²SCAN": 0.05, "HSE06": 0.07, "PBEsol": 0.04}, {"member": "O_Si(0)", "note": "The O has 2 Si at 1.69 Å.", "r²SCAN": 0.17, "HSE06": 0.22, "PBEsol": 0.13}, {"member": "O_i–O_i(0), its first O", "note": "The O has 2 Si at 1.62 to 1.64 Å.", "r²SCAN": 0.23, "HSE06": 0.25, "PBEsol": 0.2}, {"member": "O_i–O_i(0), its second O", "note": "The O has 2 Si at 1.62 to 1.65 Å.", "r²SCAN": 0.02, "HSE06": 0.04, "PBEsol": 0.04}, {"member": "Pt_Si–O_i(0)", "note": "The O has 2 Si at 1.62 Å.", "r²SCAN": -0.04, "HSE06": -0.02, "PBEsol": -0.05}, {"member": "S_Si–O_i(+2)", "note": "The O has 2 Si at 1.60 to 1.64 Å.", "r²SCAN": 1.01, "HSE06": 1.04, "PBEsol": 0.94}, {"member": "S_Si–O_i(0)", "note": "The O has 2 Si at 1.65 to 1.70 Å.", "r²SCAN": -0.19, "HSE06": -0.17, "PBEsol": -0.17}, {"member": "Sb_Si–O_i(+1)", "note": "The O has 2 Si at 1.60 to 1.62 Å.", "r²SCAN": 0.44, "HSE06": 0.46, "PBEsol": 0.42}, {"member": "Se_Si–O_i(+2)", "note": "The O has 2 Si at 1.60 to 1.64 Å.", "r²SCAN": 0.98, "HSE06": 1.01, "PBEsol": 0.91}, {"member": "Se_Si–O_i(0)", "note": "The O has 2 Si at 1.61 to 1.63 Å.", "r²SCAN": 0.35, "HSE06": 0.36, "PBEsol": 0.33}, {"member": "Te_Si–O_i(+2)", "note": "The O has 2 Si at 1.60 to 1.63 Å.", "r²SCAN": 0.92, "HSE06": 0.95, "PBEsol": 0.86}, {"member": "Te_Si–O_i(0)", "note": "The O has 2 Si at 1.60 to 1.63 Å. With the hole the lowest empty level lies only 0.19 eV in r²SCAN and 0.18 eV in PBEsol above the highest filled one, at this k-point. So some charge may have fallen towards that hole, or another final state may lie close by, and this shift is less sure.", "r²SCAN": 0.4, "HSE06": 0.42, "PBEsol": 0.37}, {"member": "Zn_Si–O_i(0)", "note": "The O has 2 Si at 1.73 Å and 1 Zn at 2.05 Å.", "r²SCAN": 0.68, "HSE06": 0.74, "PBEsol": 0.63}], "agreement": {"margin": 0.1, "all methods": {"on_each_member's_sign": {"agree": 26, "disagree": 0, "too_close_to_tell": 5}, "on_each_pair's_order": {"agree": 420, "disagree": 0, "too_close_to_tell": 45}}, "HSE06 against r²SCAN": {"on_each_member's_sign": {"agree": 26, "disagree": 0, "too_close_to_tell": 5}, "on_each_pair's_order": {"agree": 424, "disagree": 0, "too_close_to_tell": 41}, "mean_difference": 0.0303, "mean_absolute_difference_as_percent_of_the_mean_size": 5.3, "mean_absolute_difference_in_changes_between_members_as_percent_of_their_mean_size": 4.3}, "PBEsol against r²SCAN": {"on_each_member's_sign": {"agree": 26, "disagree": 0, "too_close_to_tell": 5}, "on_each_pair's_order": {"agree": 423, "disagree": 0, "too_close_to_tell": 42}, "mean_difference": -0.0277, "mean_absolute_difference_as_percent_of_the_mean_size": 7.9, "mean_absolute_difference_in_changes_between_members_as_percent_of_their_mean_size": 8.0}}}]}